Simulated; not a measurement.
{"formula": "Ga4CO4", "space_group": "Cmc2_1", "property": "phonon spectrum", "method": {"name": "harmonic phonons by finite displacements in r²SCAN", "program": "The DFT code for the forces and phonopy 4.13 for the interpolation, with our own scripts for the force constants and sums", "known_error": "In our tests of r²SCAN on insulators without moments, the highest optical frequency at Γ, without any longitudinal shift, was typically 1.3% from the measured one (91 crystals) and the entropy at 298 K 1.2% (62), with nine in ten within about 6 and 4%, but one soft polar mode was 30% too low."}, "notes": ["The force constants are from frozen waves at 6 distinct wavevectors, on a superlattice that is at least 10 Å across.", "The LO–TO splitting is from Born charges and ε∞ found by perturbation theory with r²SCAN.", "The optical frequencies at Γ are without the shift of the longitudinal modes.", "The sums over the modes are given whether or not the crystal survives to each temperature, and leave out anharmonicity and thermal expansion.", "An instability between the calculated wavevectors could be missed, as could a weak one to a uniform strain.", "The Debye temperature is that of a Debye spectrum with the same mean frequency, and can lie far from the usual one, which rests on the sound waves.", "The dispersion's lines are in the reciprocal axes of the conventional cell, and run from Γ up to the wave that doubles the primitive cell. A point with * is interpolated, which is least sure for the lowest branches, and can make a real mode imaginary. At ζ = 0 the longitudinal modes have their shift for that direction.", "Wavevectors q are in the reciprocal axes of the conventional cell. After ≡ comes the shortest equivalent one.", "The remaining notes are on the crystal's structure and ground state.", "The gap in r²SCAN is typically 20 to 30% too narrow, by our tests."], "structure": {"cell": {"a": 5.952, "b": 8.778, "c": 9.356}, "sites": [["Ga", "4a", 0, 0.061, 0], ["Ga", "4a", 0, 0.3967, 0.0773], ["Ga", "8b", 0.2346, 0.3302, 0.7834], ["C", "4a", 0, 0.1967, 0.1688], ["O", "4a", 0, 0.1886, 0.8351], ["O", "4a", 0, 0.436, 0.6932], ["O", "8b", 0.2436, 0.069, 0.4615]], "relaxed_in": "r²SCAN", "starting_structure": "a guess, made by putting other elements into another crystal's structure, and relaxing or resizing it with learned potentials"}, "values": {"has_imaginary_modes": false, "highest_frequency_cm-1": 829, "optical_frequencies_at_gamma_cm-1": [95, 116, 118, 121, 137, 147, 148, 151, 173, 175, 176, 185, 202, 211, 221, 223, 231, 251, 268, 279, 284, 298, 303, 304, 315, 340, 358, 374, 381, 457, 458, 522, 559, 570, 575, 587, 598, 606, 616, 621, 654, 658, 680, 691, 707, 750, 758, 760, 773, 801, 807], "highest_longitudinal_frequency_at_gamma_cm-1": 829, "frequencies_at_zone_boundary_cm-1": {"q = (0, 0, 1/2)": [64, 64, 66, 66, 110, 110, 111, 111, 148, 148, 165, 165, 188, 188, 190, 190, 207, 207, 220, 220, 269, 269, 293, 293, 301, 301, 307, 307, 347, 347, 383, 383, 457, 457, 536, 536, 591, 591, 597, 597, 618, 618, 656, 656, 683, 683, 700, 700, 759, 759, 778, 778, 804, 804], "q = (1, 0, 0) ≡ (0, 1, 0)": [65, 93, 98, 108, 117, 118, 132, 135, 141, 146, 154, 155, 161, 176, 191, 192, 204, 206, 216, 226, 239, 260, 270, 284, 294, 318, 330, 338, 345, 370, 377, 391, 464, 475, 523, 558, 580, 585, 588, 590, 610, 618, 619, 630, 672, 676, 701, 718, 753, 757, 760, 765, 813, 826], "q = (1/2, 1/2, 0)": [77, 85, 112, 113, 123, 127, 133, 141, 150, 158, 161, 174, 180, 198, 199, 200, 210, 227, 231, 236, 252, 252, 270, 279, 296, 303, 305, 328, 334, 336, 349, 363, 468, 470, 527, 573, 575, 578, 593, 596, 629, 631, 641, 660, 662, 679, 688, 719, 752, 757, 768, 779, 804, 812], "q = (1, 0, 1/2) ≡ (0, 1, 1/2)": [83, 83, 93, 93, 128, 128, 128, 128, 148, 148, 158, 158, 169, 169, 193, 193, 207, 207, 212, 212, 239, 239, 285, 285, 303, 303, 342, 342, 357, 357, 381, 381, 469, 469, 539, 539, 584, 584, 588, 588, 614, 614, 626, 626, 673, 673, 710, 710, 756, 756, 762, 762, 820, 820], "q = (1/2, 1/2, 1/2)": [90, 90, 106, 106, 112, 112, 138, 138, 159, 159, 175, 175, 185, 185, 199, 199, 222, 222, 237, 237, 256, 256, 260, 260, 297, 297, 320, 320, 337, 337, 356, 356, 468, 468, 545, 545, 578, 578, 597, 597, 630, 630, 652, 652, 667, 667, 704, 704, 755, 755, 773, 773, 808, 808]}, "dispersion_cm-1": {"(ζ, 0, 0)": {"ζ = 0": [0, 0, 0, 95, 116, 118, 121, 137, 147, 149, 151, 173, 176, 176, 185, 202, 211, 221, 223, 232, 251, 268, 279, 284, 298, 303, 304, 315, 340, 358, 374, 381, 458, 478, 522, 570, 575, 587, 598, 604, 607, 621, 654, 658, 680, 690, 691, 707, 750, 758, 773, 790, 801, 807], "ζ = 1/2*": [93, 96, 103, 114, 119, 122, 135, 140, 144, 156, 159, 173, 186, 189, 200, 206, 209, 223, 235, 237, 250, 264, 264, 267, 300, 304, 311, 322, 327, 339, 351, 364, 469, 470, 527, 571, 577, 577, 595, 611, 621, 630, 646, 651, 667, 670, 695, 713, 752, 759, 769, 780, 803, 811], "ζ = 1": [65, 93, 98, 108, 117, 118, 132, 135, 141, 146, 154, 155, 161, 176, 191, 192, 204, 206, 216, 226, 239, 260, 270, 284, 294, 318, 330, 338, 345, 370, 377, 391, 464, 475, 523, 558, 580, 585, 588, 590, 610, 618, 619, 630, 672, 676, 701, 718, 753, 757, 760, 765, 813, 826]}, "(0, ζ, 0)": {"ζ = 0": [0, 0, 0, 95, 116, 118, 121, 137, 147, 148, 151, 175, 175, 176, 185, 202, 211, 221, 223, 231, 252, 271, 279, 284, 298, 303, 315, 340, 340, 363, 374, 381, 457, 458, 522, 559, 570, 575, 598, 607, 616, 621, 637, 654, 671, 691, 706, 718, 750, 758, 760, 773, 801, 829], "ζ = 1/2*": [52, 67, 91, 93, 108, 112, 131, 131, 142, 146, 157, 163, 165, 172, 187, 191, 210, 212, 222, 228, 249, 268, 282, 285, 291, 313, 320, 337, 353, 364, 372, 384, 461, 466, 522, 561, 575, 579, 594, 598, 614, 620, 629, 636, 668, 685, 700, 725, 750, 759, 763, 767, 808, 828], "ζ = 1": [65, 93, 98, 108, 117, 118, 132, 135, 141, 146, 154, 155, 161, 176, 191, 192, 204, 206, 216, 226, 239, 260, 270, 284, 294, 318, 330, 338, 345, 370, 377, 391, 464, 475, 523, 558, 580, 585, 588, 590, 610, 618, 619, 630, 672, 676, 701, 718, 753, 757, 760, 765, 813, 826]}, "(0, 0, ζ)": {"ζ = 0": [0, 0, 0, 95, 116, 120, 121, 137, 147, 148, 151, 173, 175, 176, 185, 202, 220, 221, 223, 231, 251, 268, 279, 288, 298, 303, 303, 316, 346, 358, 381, 383, 457, 458, 522, 559, 575, 587, 598, 606, 616, 621, 653, 658, 680, 686, 692, 707, 758, 760, 773, 782, 802, 807], "ζ = 1/4*": [33, 35, 54, 87, 101, 112, 117, 143, 147, 149, 154, 167, 180, 184, 184, 199, 211, 215, 219, 227, 258, 276, 281, 290, 299, 302, 303, 315, 345, 354, 382, 383, 457, 458, 526, 550, 582, 590, 597, 603, 617, 620, 654, 657, 681, 685, 694, 705, 758, 760, 774, 781, 803, 806], "ζ = 1/2": [64, 64, 66, 66, 110, 110, 111, 111, 148, 148, 165, 165, 188, 188, 190, 190, 207, 207, 220, 220, 269, 269, 293, 293, 301, 301, 307, 307, 347, 347, 383, 383, 457, 457, 536, 536, 591, 591, 597, 597, 618, 618, 656, 656, 683, 683, 700, 700, 759, 759, 778, 778, 804, 804]}}, "density_of_states": {"bin_width_cm-1": 50, "percent_of_modes": [0, 5, 12, 12, 9, 8, 8, 5, 0, 4, 2, 7, 7, 6, 3, 7, 4]}, "mean_frequency_cm-1": 392, "mean_frequency_by_element_cm-1": {"Ga": 240, "C": 683, "O": 472}, "debye_temperature_of_the_mean_frequency_K": 753, "widest_gap_cm-1": 66, "branch_groups": [{"branches": 32, "range_cm-1": [0, 391], "kinetic_energy_percent": {"Ga": 69, "O": 29}}, {"branches": 2, "range_cm-1": [457, 478], "kinetic_energy_percent": {"O": 90}}, {"branches": 14, "range_cm-1": [522, 725], "kinetic_energy_percent": {"O": 77, "C": 15}}, {"branches": 4, "range_cm-1": [750, 790], "kinetic_energy_percent": {"C": 85}}, {"branches": 2, "range_cm-1": [801, 829], "kinetic_energy_percent": {"O": 92}}], "zero_point_energy_meV_per_atom": 73.0, "vibrational_free_energy_meV_per_atom": {"50 K": 73, "100 K": 71, "200 K": 63, "298 K": 47, "600 K": -35, "1000 K": -199}, "vibrational_entropy_J_per_K_mol_atoms": {"50 K": 1.1, "100 K": 4.5, "200 K": 12.0, "298 K": 18.5, "600 K": 33.0, "1000 K": 45.0}, "isochoric_heat_capacity_J_per_K_mol_atoms": {"50 K": 2.7, "100 K": 7.6, "200 K": 14.2, "298 K": 18.2, "600 K": 22.7, "1000 K": 24.1}, "isochoric_specific_heat_at_298_K_J_per_g_K": 0.461, "mean_on_site_force_constant_N_per_m": {"Ga": 322, "C": 347, "O": 254}, "rms_displacement_along_one_axis_at_298_K_Å": {"Ga": 0.07, "C": 0.071, "O": 0.089}, "rms_displacement_along_one_axis_at_0_K_Å": {"Ga": 0.037, "C": 0.05, "O": 0.057}, "rms_displacement_by_axis_at_298_K_Å": {"Ga": {"a": 0.066, "b": 0.074, "c": 0.071}, "C": {"a": 0.067, "b": 0.076, "c": 0.07}, "O": {"a": 0.078, "b": 0.096, "c": 0.091}}}, "ground_state": {"method": "r²SCAN", "program": "dft", "energy_above_hull_meV_per_atom": 62, "magnetic_order": "none"}, "notes_on_the_results": {"notes": ["The zone's boundary is listed only where a wave doubles the cell. The softest mode there has 79% of its kinetic energy on Ga and 18% on O, and moves the atoms mostly along a."]}, "run_times": {"this_property": ["r²SCAN single point (18 atoms, 128 k-points): 29 s on 4 vCPUs (Intel Xeon).", "r²SCAN single point, 134 runs: from 9 s (18 atoms, 128 k-points) to 58 s (36 atoms, 64 k-points) on 16 vCPUs, summing to 64 min.", "r²SCAN DFPT permittivity and Born charges with their ground state (18 atoms, 48 k-points, further k-points of its own for the field's response): 17 s on 16 vCPUs (Intel Xeon).", "phonopy, phonon spectrum and thermal properties from given force constants (18 atoms): 3 s on 4 vCPUs (AMD EPYC).", "phonopy, phonon density of states from given force constants (18 atoms): 2 s on 4 vCPUs (AMD EPYC).", "phonopy, phonon dispersion from given force constants (18 atoms): 1 s on 4 vCPUs (AMD EPYC).", "Together these used 17 vCPU-hours."]}}